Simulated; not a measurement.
{"formula": "TiSiTe6", "space_group": "C2/m", "property": "orbital make-up of the electronic states", "method": {"name": "r²SCAN+rVV10, with Löwdin's projections of the states", "program": "our DFT code", "known_error": "In our tests on 61 crystals, our DFT code and VASP agreed within 0.05 eV on a centre and 1 point on a share nine times in ten, but another choice of orbitals often changes a share by 10 to 60% of itself, and typically moves a centre by 0.1 eV, or by 0.3 for an early metal's d and 0.7 for a metal's p."}, "notes": ["Our DFT code projects the states on free atoms' orbitals, made orthogonal by Löwdin's method, and our own script averages over energy, so counts and shares are approximate.", "A shell's centre is the mean energy of the middle 80% of its filled states, over all its element's atoms, and its marks are the means around their 10% and 90% points. Its count includes its share of the bonds, so a formally empty shell has one too.", "Energies are from the valence-band top, and states are counted down to −17 eV. A shell may have gaps between its marks, so its centre is a mean and needn't be a level. Weight in a distant band can pull a mark far out, and the centre too.", "The shares of the highest filled and the lowest empty state are means over any states that are degenerate with them. Those within 0.3 eV can differ, since a flatter band nearby can outweigh that state.", "The rest of the states lies in shells that aren't named, such as most elements' outer s, or in no orbital, as between the atoms. Most metals' empty p shells aren't projected on, so their neighbours' counts and shares take in part of that weight.", "These states are calculated without spin–orbit coupling, which would split Te 5p."], "caution": "The crystal's structure or ground state is in some doubt; see the notes after the results.", "values": {"filled_shells": {"Ti 3d": {"electrons_per_atom": 2.9, "centre_eV": -1.99, "lower_mark_eV": -5.8, "upper_mark_eV": -0.8}, "Si 3p": {"electrons_per_atom": 2.5, "centre_eV": null, "lower_mark_eV": null, "upper_mark_eV": -1.6}, "Te 5s": {"electrons_per_atom": 1.9, "centre_eV": -11.3, "lower_mark_eV": -13.3, "upper_mark_eV": -6.7}, "Te 5p": {"electrons_per_atom": 4.1, "centre_eV": -3.01, "lower_mark_eV": -6.2, "upper_mark_eV": -1.0}}, "shares_within_0.3_eV_of_the_valence_band_top_percent": {"Te 5p": 78, "Ti 3d": 8, "Te 5s": 5, "Si 3p": 2, "the rest": 7}, "shares_within_0.3_eV_of_the_conduction_band_bottom_percent": {"Te 5p": 64, "Ti 3d": 20, "Si 3p": 5, "Te 5s": 3, "the rest": 8}, "shares_of_the_highest_filled_state_percent": {"Te 5p": 77, "Ti 3d": 8, "Te 5s": 5, "Si 3p": 3, "the rest": 7}, "shares_of_the_lowest_empty_state_percent": {"Te 5p": 68, "Ti 3d": 13, "Si 3p": 6, "Te 5s": 3, "the rest": 9}}, "structure": {"cell": {"a": 14.241, "b": 3.902, "c": 17.436, "beta": 104.53}, "sites": [["Ti", "4i", 0.2327, 0, 0.2626], ["Si", "4i", 0.222, 0, 0.4077], ["Te", "4i", 0.0863, 0, 0.1183], ["Te", "4i", 0.1317, 0, 0.6505], ["Te", "4i", 0.1859, 0, 0.8187], ["Te", "4i", 0.3461, 0, 0.98], ["Te", "4i", 0.3696, 0, 0.5359], ["Te", "4i", 0.4182, 0, 0.7425]], "relaxed_in": "r²SCAN+rVV10", "starting_structure": "a guess, made by putting other elements into another crystal's structure, and relaxing or resizing it with learned potentials"}, "ground_state": {"method": "r²SCAN+rVV10", "program": "our DFT code", "energy_above_hull_meV_per_atom": 28, "magnetic_order": "none"}, "notes_on_the_results": {"notes": ["Part of Si 3p lies far down, among the s bands, which pull its lower mark down to −11.4 eV, and can pull its centre too, which comes out at −4.32 eV, so neither is given as a value.", "The remaining notes are on the crystal's structure and ground state.", "In r²SCAN+rVV10, a gap as narrow as this crystal's is often half the real one, or less."]}, "run_times": {"this_property": ["Our DFT code, r²SCAN+rVV10 single point with density of states (16 atoms, 8×8×8 k-mesh, 15×15×15 k-mesh for the density of states): 4.5 min on 16 vCPUs (AMD EPYC)."]}}